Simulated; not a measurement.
{"formula": "Sr2Ni3Ge2", "space_group": "Pmma", "property": "orbital make-up of the electronic states", "method": {"name": "r²SCAN, with Löwdin's projections of the states", "program": "our DFT code", "known_error": "In our tests on 61 crystals, our DFT code and VASP agreed within 0.05 eV on a centre and 1 point on a share nine times in ten, but another choice of orbitals often changes a share by 10 to 60% of itself, and typically moves a centre by 0.1 eV, or by 0.3 for an early metal's d and 0.7 for a metal's p."}, "notes": ["Our DFT code projects the states on free atoms' orbitals, made orthogonal by Löwdin's method, and our own script averages over energy, so counts and shares are approximate.", "A shell's centre is the mean energy of the middle 80% of its filled states, over all its element's atoms, and its marks are the means around their 10% and 90% points. Its count includes its share of the bonds, so a formally empty shell has one too.", "Energies are from the Fermi level, and states are counted down to −12 eV, or −17 for Ge 4s and Ge 4p. A shell may have gaps between its marks, so its centre is a mean and needn't be a level. Weight in a distant band can pull a mark far out, and the centre too.", "Densities of states are of both spins, and are converged to about 5%, except beside narrow peaks and in dips. Those at the Fermi level are averaged over about 0.1 eV, so beside a steep edge they take in its tail.", "The rest of the states lies in shells that aren't named, such as most elements' outer s, or in no orbital, as between the atoms. Most metals' empty p shells aren't projected on, so their neighbours' counts and shares take in part of that weight.", "The empty d shell of Sr is projected on for the shares, and not for the counts.", "The d shell of Sr is wide enough to take in part of the neighbours' states, so its weight at the Fermi level can be too high."], "structure": {"cell": {"a": 9.317, "b": 4.034, "c": 7.316}, "sites": [["Sr", "2a", 0, 0, 0], ["Sr", "2f", 0.25, 0.5, 0.3211], ["Ni", "2e", 0.25, 0, 0.6708], ["Ni", "4j", 0.0754, 0.5, 0.643], ["Ge", "2c", 0, 0, 0.5], ["Ge", "2f", 0.25, 0.5, 0.87]], "relaxed_in": "r²SCAN", "starting_structure": "a guess, made by putting other elements into another crystal's structure, and relaxing or resizing it with learned potentials"}, "values": {"filled_shells": {"Ni 3d": {"electrons_per_atom": 9.0, "centre_eV": -1.78, "lower_mark_eV": -3.2, "upper_mark_eV": -0.8}, "Ge 4s": {"electrons_per_atom": 1.6, "centre_eV": -8.93, "lower_mark_eV": -10.0, "upper_mark_eV": -5.1}, "Ge 4p": {"electrons_per_atom": 3.6, "centre_eV": -2.9, "lower_mark_eV": -4.8, "upper_mark_eV": -0.6}}, "states_at_the_fermi_level_per_eV_per_atom": 0.61, "mean_states_per_eV_per_atom_in_ranges_from_the_fermi_level": {"−1.5 to 0 eV": 1.26, "−0.3 to 0 eV": 0.78, "0 to 0.3 eV": 0.42, "0 to 1.5 eV": 0.55}, "shares_at_the_fermi_level_percent": {"Ni 3d": 54, "Ge 4p": 22, "Sr 4d": 15, "Ge 4s": 1, "the rest": 8}, "states_at_the_fermi_level_per_eV_per_atom_of_its_element": {"Sr 4d": 0.31, "Ni 3d": 0.77, "Ge 4s": 0.017, "Ge 4p": 0.47}}, "ground_state": {"method": "r²SCAN", "program": "our DFT code", "energy_above_hull_meV_per_atom": 41, "magnetic_order": "none"}, "notes_on_the_results": {"notes": ["Within 1.5 eV of the Fermi level the density of states, per eV and atom and averaged over about 0.1 eV, is highest (2.48) at −1.10 eV. It stays above half of that from −2.43 to −0.83 eV, which reaches beyond those 1.5 eV. Within 1.5 eV of the Fermi level it is lowest (0.37) at −0.45 eV."]}, "run_times": {"this_property": ["Our DFT code, r²SCAN single point with density of states, 2 runs (14 atoms, 180 k-points, 1,008-point k-mesh for the density of states): 47 to 81 s each on 16 vCPUs.", "Of these, the runs added for the analysis of the shells (methods run: r²SCAN) used 13 vCPU-minutes.", "Of these, the runs added for the analysis of the Fermi level (methods run: r²SCAN) used 22 vCPU-minutes.", "A calculation may also rest on runs that weren't added for it."]}}